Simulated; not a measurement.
{"material": "Fm-3m MgO(100) on R-3m KPrTe₂(10-14)", "family": "junctions of semiconductors and insulators", "design": {"substrate": "KPrTe2", "film": "MgO", "fit": 1}, "method": "One abrupt interface between two stoichiometric slabs in vacuum, at 0 K, with the film strained to the substrate. Indices are on the axes of each space group's standard setting. Each crystal was relaxed beforehand in r²SCAN+rVV10 in VASP. The learned potential PET-MAD ranked its faces and endings, and with D3 chose the arrangement, and but for magnetic metals and some other magnets set the film's thinning and inner displacements and each slab's far face, which DFT holds as they are. r²SCAN+rVV10 in our DFT code (PAW, 480 eV, dipole correction) relaxed up to 6 Å on each side of the interface, and the same atoms of each slab alone, for up to three pairs of endings. The values are those of the pair with the highest work of separation less the cost of its two cuts, which is the potential's less what the bare slabs gain in DFT. Band edges are those of the unstrained bulk crystals in HSE06, plus any spin–orbit shift from r²SCAN in VASP, lined up by the atoms' potentials in each slab's middle, and followed to the interface along any field there.", "check_against_measurements": {"summary": "The valence offsets were compared with published measurements on 103 pairs, whatever face was measured, and the conduction offsets on 40, many of them derived from measured gaps. They were 0.91 and 0.93 eV off (root mean square). Half of the valence offsets were within 0.38 eV, but 19 missed by over 1 eV, and the worst by 3.9 eV. Sorted afterwards, those with a face that is said to be made neutral by a partly filled plane, or with a warning of a field, did no better than predicting no change, and those with a gap of over 6 eV were about 1.2 eV off. The work and the dipole are unchecked. About a fifth of the library was added after this comparison: most of its magnets, ordered alloys and semimetals, every crystal of over 24 atoms, and those with Pr, Nd or a noble gas.", "properties": {"valence offset": {"bar": "missed, with a mean error in a change of 0.92 eV, against a bar of 0.35 and 1.76 for predicting no change", "least_change_taken_as_resolved": "0.95 eV"}, "conduction offset": {"bar": "missed, with a mean error in a change of 0.70 eV, against a bar of 0.35 and 1.42 for predicting no change", "least_change_taken_as_resolved": "0.95 eV"}}}, "known_limit": "Our DFT code often warns that a k-mesh, which is shifted off Γ, lacks the crystal's symmetry. For 107 bulk crystals with that warning, the HSE06 gaps were within 0.1 eV of VASP's. Its effect on the slabs is untested.", "warnings": ["The 4f electrons of Pr are held in the core, as for a trivalent atom, by pslibrary's PAW files with an added f projector that was set by agreement with VASP.", "In real KPrTe₂, 4f levels can lie inside this gap, which may then be narrower, and neither code has them.", "Nothing tests how far the two crystals would react in time, or whether this interface could be grown. Other faces, endings or oxygen contents can give very different values."], "substrate": {"formula": "KPrTe2", "space_group": "R-3m", "lattice_lengths_A": [4.626, 4.626, 24.361], "face": "(10-14)", "cells_in_the_ending": 1, "outer_planes_before_relaxing": "KPrTe₂, KPrTe₂ at 3.5 Å", "on_the_relaxed_bare_face": "each element's outermost atom lies at a depth of 0.0 Å for Te, 0.1 Å for K and 0.4 Å for Pr", "hse06_gap_eV": 1.6, "r2scan_rvv10_gap_without_spin_orbit_coupling_eV": 1.53, "spin_orbit_coupling_included": true, "bare_ionisation_energy_eV": 4.71, "bare_electron_affinity_eV": 3.11}, "film": {"formula": "MgO", "space_group": "Fm-3m", "lattice_lengths_A": [4.185, 4.185, 4.185], "face": "(100)", "cells_in_the_ending": 1, "outer_planes_before_relaxing": "MgO, MgO at 2.1 Å", "on_the_relaxed_bare_face": "each element's outermost atom lies at a depth of 0.0 Å for O and 0.0 Å for Mg", "note": "The lattice lengths are the unstrained crystal's, and the bare levels the strained film's.", "hse06_gap_eV": 6.69, "r2scan_rvv10_gap_without_spin_orbit_coupling_eV": 5.78, "spin_orbit_coupling_included": false, "bare_ionisation_energy_eV": 6.35, "bare_electron_affinity_eV": -0.34}, "fit": "10 cells of MgO(100) on 2 of KPrTe₂(10-14), with [021] along [1-210], in 89.9 Å² and 236 atoms; the film is strained by +3.9% and −1.1% in the plane and −0.5% along its normal", "values": {"valence_offset_eV": -2.35, "conduction_offset_eV": 2.74, "work_of_separation_J_per_m2": 0.41, "shortest_distance_across_A": 2.45, "interface_dipole_eV": -0.71, "alignment": "straddling (type I), with the lower conduction edge in KPrTe₂ and the higher valence edge in KPrTe₂"}, "standard_errors": {}, "definitions": {"valence_offset_eV": "The film's valence edge less the substrate's.", "conduction_offset_eV": "The film's conduction edge less the substrate's.", "work_of_separation_J_per_m2": "The energy to part the interface into two relaxed slabs, with the film still strained.", "shortest_distance_across_A": "The shortest distance between an atom of the substrate and one of the film.", "interface_dipole_eV": "How far joining raises the film's levels against the substrate's, from where a common vacuum level puts them."}, "search": ["the learned potential PET-MAD, with D3's dispersion, relaxed 32 placings, and has a work of separation of 0.47 J/m² for this one", "KPrTe₂ ends, before relaxing and in one cell of its face, in KPrTe₂, KPrTe₂ at 3.5 Å", "MgO ends, before relaxing and in one cell of its face, in MgO, MgO at 2.1 Å", "the potential has no spin, and was given La in place of Pr"], "other_endings": [], "bonding": "shortest distance across 2.45 Å (O–Pr, the film's atom first); contacts within 1.17 times their covalent radii and 0.7 Å of both atoms' shortest: O–Pr 1.1 per nm² at 2.45 Å, O–K 1.1 per nm² at 3.04 Å, Mg–K 1.1 per nm² at 3.36 Å, Mg–Pr 1.1 per nm² at 3.64 Å", "structure": {"cell_A": [[9.252, 0.0, 0.0], [0.0, 9.72, 0.0], [0.0, 0.0, 53.76]], "symbols": "Te K Pr Te Te K Pr Te Te K Pr Te Te K Pr Te Te K Pr Te Te K Pr Te Te K Pr Te Te K Pr Te Te K Pr Te Te K Pr Te Te K Pr Te Te K Pr Te Te K Pr Te Te K Pr Te Mg O Mg O Mg O Mg O Mg O Mg O Mg O Mg O Mg O Mg O Mg O Mg O Mg O Mg O Mg O Mg O Mg O Mg O Mg O Mg O Mg O Mg O Mg O Mg O Mg O Mg O Mg O Mg O Mg O Mg O Mg O Mg O Mg O Mg O Mg O Mg O Mg O Mg O Mg O Mg O Mg O Mg O Mg O Mg O Mg O Mg O Mg O Mg O Mg O Mg O Mg O Mg O Mg O Mg O Mg O Mg O Mg O Mg O Mg O Mg O Mg O Mg O Mg O Mg O Mg O Mg O Mg O Mg O Mg O Mg O Mg O Mg O Mg O Mg O Mg O Mg O Mg O Mg O Mg O Mg O Mg O Mg O Mg O Mg O Mg O Mg O Mg O Mg O Mg O Mg O", "substrate_atoms": 56, "positions_from_the_learned_potential_A": [[2.32, 8.75, 6.8], [0.01, 6.1, 6.96], [0.0, 1.12, 7.19], [2.31, 3.39, 7.11], [4.63, 1.26, 10.32], [2.31, 8.35, 10.34], [2.31, 3.52, 10.35], [9.25, 5.74, 10.48], [2.31, 3.55, 13.6], [0.0, 0.91, 13.74], [0.0, 5.77, 13.74], [2.31, 8.0, 13.87], [4.63, 5.75, 16.95], [2.31, 3.11, 17.08], [2.31, 7.97, 17.08], [0.0, 0.48, 17.22], [2.31, 7.95, 20.29], [0.0, 5.32, 20.43], [0.0, 0.46, 20.43], [2.31, 2.68, 20.56], [4.63, 0.48, 23.67], [2.34, 7.59, 23.77], [2.33, 2.7, 23.79], [9.25, 4.97, 23.83], [2.28, 2.77, 27.12], [9.24, 0.13, 27.15], [0.0, 5.09, 26.85], [2.3, 7.22, 27.27], [6.94, 8.75, 6.8], [4.63, 6.1, 6.96], [4.63, 1.12, 7.19], [6.94, 3.39, 7.11], [9.25, 1.26, 10.32], [6.94, 8.35, 10.34], [6.94, 3.52, 10.35], [4.62, 5.74, 10.48], [6.94, 3.55, 13.6], [4.63, 0.91, 13.74], [4.63, 5.77, 13.74], [6.94, 8.0, 13.87], [9.25, 5.75, 16.95], [6.94, 3.11, 17.08], [6.94, 7.97, 17.08], [4.63, 0.48, 17.22], [6.94, 7.95, 20.29], [4.63, 5.32, 20.43], [4.63, 0.46, 20.43], [6.94, 2.68, 20.56], [9.25, 0.5, 23.7], [6.91, 7.59, 23.78], [6.91, 2.71, 23.79], [4.62, 4.94, 23.99], [6.97, 2.82, 27.11], [4.63, 0.14, 27.02], [4.62, 5.03, 27.27], [6.94, 7.25, 27.29], [9.21, 4.92, 46.94], [8.28, 2.97, 46.96], [8.28, 2.98, 44.87], [9.21, 4.92, 44.85], [7.36, 1.03, 42.79], [8.28, 2.98, 42.78], [8.28, 2.98, 40.71], [0.88, 2.0, 40.71], [9.21, 4.92, 38.63], [8.28, 2.98, 38.63], [8.28, 2.98, 36.55], [6.43, 3.95, 36.55], [9.21, 4.92, 34.47], [8.28, 2.97, 34.48], [8.28, 2.96, 32.4], [9.21, 4.91, 32.46], [9.2, 4.91, 30.45], [8.31, 2.98, 30.35], [0.88, 2.0, 46.94], [9.21, 0.06, 46.96], [9.21, 0.06, 44.87], [0.88, 2.0, 44.85], [8.28, 7.83, 42.79], [9.21, 0.06, 42.78], [9.21, 0.06, 40.71], [1.81, 8.81, 40.71], [0.88, 2.0, 38.63], [9.21, 0.06, 38.63], [9.21, 0.06, 36.55], [7.36, 1.03, 36.55], [0.88, 2.0, 34.46], [9.21, 0.06, 34.48], [9.21, 0.06, 32.35], [0.89, 1.99, 32.4], [0.89, 2.02, 30.27], [9.21, 0.07, 30.19], [1.8, 8.81, 46.94], [0.88, 6.86, 46.96], [0.88, 6.86, 44.87], [1.8, 8.81, 44.85], [9.21, 4.92, 42.79], [0.88, 6.86, 42.78], [0.88, 6.86, 40.71], [2.73, 5.89, 40.71], [1.81, 8.81, 38.63], [0.88, 6.86, 38.63], [0.88, 6.86, 36.55], [8.28, 7.84, 36.55], [1.8, 8.81, 34.46], [0.88, 6.86, 34.48], [0.87, 6.88, 32.39], [1.8, 8.81, 32.39], [1.82, 8.78, 30.25], [0.83, 6.84, 30.36], [6.43, 3.95, 46.94], [5.5, 2.0, 46.96], [5.51, 2.0, 44.87], [6.43, 3.95, 44.85], [4.58, 0.06, 42.79], [5.51, 2.0, 42.78], [5.51, 2.0, 40.71], [7.36, 1.03, 40.71], [6.43, 3.95, 38.63], [5.51, 2.0, 38.63], [5.51, 2.0, 36.55], [3.66, 2.98, 36.55], [6.43, 3.94, 34.46], [5.51, 2.01, 34.48], [5.5, 2.02, 32.38], [6.4, 3.95, 32.38], [6.47, 3.9, 30.23], [5.48, 1.99, 30.31], [7.36, 1.03, 46.94], [6.43, 8.81, 46.96], [6.43, 8.81, 44.87], [7.35, 1.03, 44.85], [5.51, 6.86, 42.79], [6.43, 8.81, 42.78], [6.43, 8.81, 40.71], [8.28, 7.84, 40.71], [7.36, 1.03, 38.63], [6.43, 8.81, 38.63], [6.43, 8.81, 36.55], [4.58, 0.06, 36.55], [7.36, 1.03, 34.46], [6.43, 8.8, 34.48], [6.44, 8.81, 32.39], [7.36, 1.04, 32.4], [7.35, 1.05, 30.29], [6.43, 8.86, 30.35], [8.28, 7.84, 46.94], [7.36, 5.89, 46.96], [7.36, 5.89, 44.87], [8.28, 7.83, 44.85], [6.43, 3.95, 42.79], [7.36, 5.89, 42.78], [7.36, 5.89, 40.71], [9.21, 4.92, 40.71], [8.28, 7.84, 38.63], [7.36, 5.89, 38.63], [7.36, 5.89, 36.55], [5.51, 6.86, 36.55], [8.28, 7.84, 34.46], [7.35, 5.89, 34.48], [7.34, 5.89, 32.39], [8.27, 7.85, 32.4], [8.26, 7.81, 30.24], [7.36, 5.83, 30.37], [3.65, 2.98, 46.94], [2.73, 1.03, 46.96], [2.73, 1.03, 44.87], [3.65, 2.97, 44.85], [1.8, 8.81, 42.79], [2.73, 1.03, 42.78], [2.73, 1.03, 40.71], [4.58, 0.06, 40.71], [3.66, 2.98, 38.63], [2.73, 1.03, 38.63], [2.73, 1.03, 36.55], [0.88, 2.0, 36.55], [3.65, 2.97, 34.46], [2.73, 1.04, 34.48], [2.72, 1.02, 32.38], [3.66, 3.01, 32.37], [3.61, 2.93, 30.21], [2.74, 1.0, 30.31], [4.58, 0.06, 46.94], [3.65, 7.83, 46.96], [3.65, 7.84, 44.87], [4.58, 0.06, 44.85], [2.73, 5.89, 42.79], [3.66, 7.84, 42.78], [3.66, 7.84, 40.71], [5.51, 6.86, 40.71], [4.58, 0.06, 38.63], [3.66, 7.84, 38.63], [3.66, 7.84, 36.55], [1.81, 8.81, 36.55], [4.58, 0.06, 34.47], [3.66, 7.83, 34.48], [3.66, 7.82, 32.38], [4.58, 0.07, 32.44], [4.58, 0.06, 30.41], [3.69, 7.86, 30.35], [5.5, 6.86, 46.94], [4.58, 4.92, 46.96], [4.58, 4.92, 44.87], [5.5, 6.86, 44.85], [3.65, 2.97, 42.79], [4.58, 4.92, 42.78], [4.58, 4.92, 40.71], [6.43, 3.95, 40.71], [5.51, 6.86, 38.63], [4.58, 4.92, 38.63], [4.58, 4.92, 36.55], [2.73, 5.89, 36.55], [5.51, 6.86, 34.46], [4.58, 4.92, 34.48], [4.58, 4.92, 32.41], [5.5, 6.83, 32.38], [5.56, 6.93, 30.23], [4.58, 4.93, 29.83], [2.73, 5.89, 46.94], [1.8, 3.95, 46.96], [1.8, 3.95, 44.87], [2.73, 5.89, 44.85], [0.88, 2.0, 42.79], [1.8, 3.95, 42.78], [1.81, 3.95, 40.71], [3.66, 2.98, 40.71], [2.73, 5.89, 38.63], [1.81, 3.95, 38.63], [1.81, 3.95, 36.55], [9.21, 4.92, 36.55], [2.73, 5.89, 34.46], [1.81, 3.95, 34.48], [1.82, 3.95, 32.39], [2.76, 5.88, 32.37], [2.68, 5.94, 30.22], [1.79, 3.99, 30.34]], "relaxed_positions_A": [[2.32, 8.75, 6.8], [0.01, 6.1, 6.96], [0.0, 1.12, 7.19], [2.31, 3.39, 7.11], [4.63, 1.26, 10.32], [2.31, 8.35, 10.34], [2.31, 3.52, 10.35], [9.25, 5.74, 10.48], [2.31, 3.55, 13.6], [0.0, 0.91, 13.74], [0.0, 5.77, 13.74], [2.31, 8.0, 13.87], [4.63, 5.75, 16.95], [2.31, 3.11, 17.08], [2.31, 7.97, 17.08], [0.0, 0.48, 17.22], [2.31, 7.95, 20.29], [0.0, 5.32, 20.43], [0.0, 0.46, 20.43], [2.31, 2.68, 20.56], [4.62, 0.44, 23.64], [2.33, 7.53, 23.76], [2.34, 2.66, 23.78], [9.24, 4.9, 23.78], [2.26, 2.72, 27.02], [9.24, 0.06, 27.16], [-0.02, 5.01, 26.81], [2.29, 7.12, 27.19], [6.94, 8.75, 6.8], [4.63, 6.1, 6.96], [4.63, 1.12, 7.19], [6.94, 3.39, 7.11], [9.25, 1.26, 10.32], [6.94, 8.35, 10.34], [6.94, 3.52, 10.35], [4.62, 5.74, 10.48], [6.94, 3.55, 13.6], [4.63, 0.91, 13.74], [4.63, 5.77, 13.74], [6.94, 8.0, 13.87], [9.25, 5.75, 16.95], [6.94, 3.11, 17.08], [6.94, 7.97, 17.08], [4.63, 0.48, 17.22], [6.94, 7.95, 20.29], [4.63, 5.32, 20.43], [4.63, 0.46, 20.43], [6.94, 2.68, 20.56], [9.24, 0.46, 23.65], [6.91, 7.54, 23.76], [6.89, 2.67, 23.78], [4.62, 4.87, 23.94], [6.96, 2.75, 27.03], [4.61, 0.07, 27.07], [4.61, 4.96, 27.3], [6.93, 7.15, 27.2], [9.21, 4.91, 46.97], [8.28, 2.97, 46.99], [8.28, 2.97, 44.89], [9.21, 4.91, 44.88], [7.36, 1.03, 42.81], [8.28, 2.97, 42.8], [8.29, 2.97, 40.73], [0.88, 2.0, 40.73], [9.21, 4.91, 38.65], [8.29, 2.97, 38.65], [8.29, 2.97, 36.57], [6.44, 3.94, 36.57], [9.21, 4.91, 34.49], [8.28, 2.97, 34.48], [8.29, 2.96, 32.4], [9.21, 4.91, 32.45], [9.21, 4.91, 30.45], [8.32, 2.97, 30.34], [0.88, 2.0, 46.97], [9.21, 0.05, 46.99], [9.21, 0.06, 44.89], [0.88, 2.0, 44.88], [8.28, 7.83, 42.81], [9.21, 0.05, 42.8], [9.21, 0.05, 40.73], [1.81, 8.8, 40.73], [0.88, 2.0, 38.65], [9.21, 0.05, 38.65], [9.21, 0.05, 36.57], [7.36, 1.03, 36.57], [0.88, 1.99, 34.48], [9.21, 0.05, 34.48], [9.21, 0.05, 32.37], [0.89, 1.99, 32.4], [0.89, 2.02, 30.29], [9.21, 0.06, 30.2], [1.81, 8.8, 46.97], [0.88, 6.86, 46.99], [0.88, 6.86, 44.89], [1.81, 8.8, 44.88], [9.21, 4.91, 42.81], [0.88, 6.86, 42.8], [0.88, 6.86, 40.73], [2.73, 5.89, 40.73], [1.81, 8.8, 38.65], [0.88, 6.86, 38.65], [0.88, 6.86, 36.57], [8.29, 7.83, 36.57], [1.81, 8.8, 34.48], [0.89, 6.86, 34.48], [0.88, 6.87, 32.4], [1.8, 8.8, 32.39], [1.82, 8.78, 30.29], [0.85, 6.84, 30.35], [6.43, 3.94, 46.97], [5.51, 2.0, 46.99], [5.51, 2.0, 44.89], [6.43, 3.94, 44.88], [4.58, 0.05, 42.81], [5.51, 2.0, 42.8], [5.51, 2.0, 40.73], [7.36, 1.03, 40.73], [6.44, 3.94, 38.65], [5.51, 2.0, 38.65], [5.51, 2.0, 36.57], [3.66, 2.97, 36.57], [6.44, 3.94, 34.49], [5.51, 2.01, 34.48], [5.51, 2.01, 32.39], [6.4, 3.95, 32.37], [6.49, 3.9, 30.25], [5.49, 1.99, 30.31], [7.36, 1.03, 46.97], [6.43, 8.8, 46.99], [6.43, 8.8, 44.89], [7.36, 1.03, 44.88], [5.51, 6.86, 42.81], [6.43, 8.8, 42.8], [6.44, 8.8, 40.73], [8.29, 7.83, 40.73], [7.36, 1.03, 38.65], [6.44, 8.8, 38.65], [6.44, 8.8, 36.57], [4.59, 0.05, 36.57], [7.36, 1.03, 34.48], [6.43, 8.8, 34.48], [6.45, 8.81, 32.4], [7.37, 1.03, 32.4], [7.35, 1.04, 30.31], [6.43, 8.84, 30.34], [8.28, 7.83, 46.97], [7.36, 5.89, 46.99], [7.36, 5.89, 44.89], [8.28, 7.83, 44.88], [6.43, 3.94, 42.81], [7.36, 5.89, 42.8], [7.36, 5.89, 40.73], [9.21, 4.91, 40.73], [8.29, 7.83, 38.65], [7.36, 5.89, 38.65], [7.36, 5.89, 36.57], [5.51, 6.86, 36.57], [8.29, 7.83, 34.48], [7.35, 5.88, 34.49], [7.35, 5.88, 32.4], [8.28, 7.84, 32.4], [8.27, 7.8, 30.28], [7.36, 5.84, 30.36], [3.66, 2.97, 46.97], [2.73, 1.03, 46.99], [2.73, 1.03, 44.89], [3.66, 2.97, 44.88], [1.81, 8.8, 42.81], [2.73, 1.03, 42.8], [2.73, 1.03, 40.73], [4.59, 0.05, 40.73], [3.66, 2.97, 38.65], [2.73, 1.03, 38.65], [2.73, 1.03, 36.57], [0.88, 2.0, 36.57], [3.66, 2.97, 34.48], [2.74, 1.03, 34.48], [2.72, 1.02, 32.39], [3.67, 3.01, 32.37], [3.62, 2.91, 30.24], [2.74, 1.0, 30.31], [4.58, 0.05, 46.97], [3.66, 7.83, 46.99], [3.66, 7.83, 44.89], [4.58, 0.05, 44.88], [2.73, 5.89, 42.81], [3.66, 7.83, 42.8], [3.66, 7.83, 40.73], [5.51, 6.86, 40.73], [4.59, 0.05, 38.65], [3.66, 7.83, 38.65], [3.66, 7.83, 36.57], [1.81, 8.8, 36.57], [4.58, 0.06, 34.49], [3.66, 7.82, 34.48], [3.66, 7.81, 32.39], [4.58, 0.06, 32.44], [4.59, 0.05, 30.42], [3.69, 7.84, 30.33], [5.51, 6.86, 46.97], [4.58, 4.91, 46.99], [4.58, 4.92, 44.89], [5.51, 6.86, 44.88], [3.66, 2.97, 42.81], [4.58, 4.91, 42.8], [4.59, 4.91, 40.73], [6.44, 3.94, 40.73], [5.51, 6.86, 38.65], [4.59, 4.91, 38.65], [4.59, 4.91, 36.57], [2.73, 5.89, 36.57], [5.51, 6.86, 34.49], [4.58, 4.91, 34.49], [4.59, 4.92, 32.45], [5.5, 6.82, 32.37], [5.56, 6.93, 30.24], [4.59, 4.9, 29.75], [2.73, 5.89, 46.97], [1.81, 3.94, 46.99], [1.81, 3.94, 44.89], [2.73, 5.89, 44.88], [0.88, 2.0, 42.81], [1.81, 3.94, 42.8], [1.81, 3.94, 40.73], [3.66, 2.97, 40.73], [2.73, 5.89, 38.65], [1.81, 3.94, 38.65], [1.81, 3.94, 36.57], [9.21, 4.91, 36.57], [2.73, 5.89, 34.48], [1.82, 3.94, 34.48], [1.82, 3.95, 32.39], [2.77, 5.87, 32.36], [2.68, 5.93, 30.22], [1.81, 3.97, 30.33]], "largest_force_eV_per_A": 0.011}, "run_times": ["structure search with the learned potential PET-MAD and D3 (236 atoms): 248 s on 16 vCPUs (AMD EPYC).", "r²SCAN+rVV10 potentials and edges of a bulk crystal in our DFT code, 2 runs (2 to 4 atoms): 6 to 7 s each on 16 vCPUs (Intel Xeon).", "HSE06 band edges of a bulk crystal in our DFT code (4 atoms): 36 s on 16 vCPUs (AMD EPYC).", "HSE06 band edges of a bulk crystal in our DFT code (2 atoms): 4 s on 16 vCPUs (AMD EPYC).", "r²SCAN+rVV10 relaxation of a slab in our DFT code, 3 runs (56 to 236 atoms): 66 to 713 s each on 16 vCPUs (AMD EPYC).", "r²SCAN+rVV10 single point of a slab in our DFT code, 3 runs (56 to 236 atoms): 19 to 289 s each on 16 vCPUs (AMD EPYC, Intel Xeon)."]}